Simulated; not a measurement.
{"series": "Ti at the grain boundaries of Mo (bcc)", "what_changes": "the boundary", "about": "These values are gathered from the members' own records, and the series may have further members that aren't given here. A pair of members is compared in the methods that have both. The methods disagree on it if two put it in opposite orders, each by more than any stated margin, and it's otherwise too close to tell if one is within that margin. Signs are counted likewise. A percentage is null where the mean size is within the margin. Agreement between methods doesn't show that they're right.", "quantities": [{"quantity": "segregation energy, in eV: the guest's lowest form at the boundary less its lowest in the bulk, so negative where it's bound", "methods_and_checks": ["r²SCAN relaxations, from a learned potential's search, with the other methods as single points on those structures, scaled to their own lattices. They're at 0 K, with one guest in a small periodic cell. In our tests on 14 cases in metals, twice the area moved the lowest segregation energy by 0.04 eV on average (6% of the mean size, and at most 0.20 eV), and the change in the work of separation by 0.05 eV on average (5% of the mean size, and at most 0.39 eV). Harder searches on other potentials found a form over 0.05 eV lower, in the bulk or at the boundary, in none of 40 random cases, and on the faces in 1 of 40. This sort missed its lab check, of segregation energies in metals. Differences between guests' enthalpies in one metal were off by 0.43 eV, or 139% of their measured size. The median of three of our higher-energy boundaries stood for a polycrystal. Ours is the lowest site's energy at 0 K, while a measurement is made hot, and averages over many sites."], "members": [{"member": "Σ3 (112)[1-10] symmetric tilt boundary", "r²SCAN": 0.13, "PBEsol": 0.15, "RPBE": 0.13}, {"member": "Σ3 (110) twist boundary", "r²SCAN": 0.12, "PBEsol": 0.12, "RPBE": 0.12}, {"member": "Σ5 (310)[001] symmetric tilt boundary", "r²SCAN": 0.05, "PBEsol": 0.06, "RPBE": 0.06}, {"member": "Σ13 (431)[-111] symmetric tilt boundary", "r²SCAN": -0.04, "PBEsol": -0.01, "RPBE": -0.05}, {"member": "Σ11 (332)[1-10] symmetric tilt boundary", "r²SCAN": 0.1, "PBEsol": 0.13, "RPBE": 0.09}, {"member": "Σ13 (510)[001] symmetric tilt boundary", "r²SCAN": -0.11, "PBEsol": -0.06, "RPBE": -0.12}, {"member": "Σ7 (321)[-111] symmetric tilt boundary", "r²SCAN": 0.01, "PBEsol": 0.04, "RPBE": 0.0}, {"member": "Σ3 (111)[1-10] symmetric tilt boundary", "r²SCAN": 0.12, "PBEsol": 0.18, "RPBE": 0.13}, {"member": "Σ11 (113)[1-10] symmetric tilt boundary", "r²SCAN": -0.28, "PBEsol": -0.2, "RPBE": -0.27}, {"member": "Σ17 (530)[001] symmetric tilt boundary", "r²SCAN": 0.08, "PBEsol": 0.11, "RPBE": 0.09}, {"member": "Σ9 (114)[1-10] symmetric tilt boundary", "r²SCAN": -0.26, "PBEsol": -0.2, "RPBE": -0.26}, {"member": "Σ19 (116)[1-10] symmetric tilt boundary", "r²SCAN": -0.1, "PBEsol": -0.09, "RPBE": -0.11}, {"member": "Σ5 (210)[001] symmetric tilt boundary", "r²SCAN": 0.04, "PBEsol": 0.06, "RPBE": 0.05}, {"member": "Σ9 (221)[1-10] symmetric tilt boundary", "r²SCAN": -0.29, "PBEsol": -0.21, "RPBE": -0.27}, {"member": "Σ5 (001) twist boundary", "r²SCAN": 0.11, "PBEsol": 0.18, "RPBE": 0.12}], "agreement": {"margin": 0.05, "all methods": {"on_each_member's_sign": {"agree": 11, "disagree": 0, "too_close_to_tell": 4}, "on_each_pair's_order": {"agree": 77, "disagree": 0, "too_close_to_tell": 28}}, "PBEsol against r²SCAN": {"on_each_member's_sign": {"agree": 11, "disagree": 0, "too_close_to_tell": 4}, "on_each_pair's_order": {"agree": 78, "disagree": 0, "too_close_to_tell": 27}, "mean_difference": 0.0387, "mean_absolute_difference_as_percent_of_the_mean_size": 31.5, "mean_absolute_difference_in_changes_between_members_as_percent_of_their_mean_size": 17.8}, "RPBE against r²SCAN": {"on_each_member's_sign": {"agree": 11, "disagree": 0, "too_close_to_tell": 4}, "on_each_pair's_order": {"agree": 78, "disagree": 0, "too_close_to_tell": 27}, "mean_difference": 0.002, "mean_absolute_difference_as_percent_of_the_mean_size": 7.1, "mean_absolute_difference_in_changes_between_members_as_percent_of_their_mean_size": 6.7}}}, {"quantity": "change in the ideal work of separation, in eV for each guest, when the boundary is parted into two free faces, with the guest in its lowest form on or just under either face", "methods_and_checks": ["r²SCAN relaxations, from a learned potential's search, with the other methods as single points on those structures, scaled to their own lattices. They're at 0 K, with one guest in a small periodic cell. In our tests on 14 cases in metals, twice the area moved the lowest segregation energy by 0.04 eV on average (6% of the mean size, and at most 0.20 eV), and the change in the work of separation by 0.05 eV on average (5% of the mean size, and at most 0.39 eV). Harder searches on other potentials found a form over 0.05 eV lower, in the bulk or at the boundary, in none of 40 random cases, and on the faces in 1 of 40. This sort passed its lab check, of the sign of a guest's effect on cohesion in metals. Most of those measurements are loose, and the size of the change is unchecked."], "members": [{"member": "Σ3 (112)[1-10] symmetric tilt boundary", "r²SCAN": -0.13, "PBEsol": -0.21, "RPBE": -0.13}, {"member": "Σ3 (110) twist boundary", "r²SCAN": -0.2, "PBEsol": -0.22, "RPBE": -0.19}, {"member": "Σ5 (310)[001] symmetric tilt boundary", "r²SCAN": -0.37, "PBEsol": -0.41, "RPBE": -0.34}, {"member": "Σ13 (431)[-111] symmetric tilt boundary", "r²SCAN": -0.07, "PBEsol": -0.12, "RPBE": -0.06}, {"member": "Σ11 (332)[1-10] symmetric tilt boundary", "r²SCAN": -0.25, "PBEsol": -0.36, "RPBE": -0.22}, {"member": "Σ13 (510)[001] symmetric tilt boundary", "r²SCAN": -0.11, "PBEsol": -0.16, "RPBE": -0.06}, {"member": "Σ7 (321)[-111] symmetric tilt boundary", "r²SCAN": -0.06, "PBEsol": -0.09, "RPBE": -0.04}, {"member": "Σ3 (111)[1-10] symmetric tilt boundary", "r²SCAN": -0.2, "PBEsol": -0.24, "RPBE": -0.21}, {"member": "Σ11 (113)[1-10] symmetric tilt boundary", "r²SCAN": 0.24, "PBEsol": 0.16, "RPBE": 0.24}, {"member": "Σ17 (530)[001] symmetric tilt boundary", "r²SCAN": -0.35, "PBEsol": -0.41, "RPBE": -0.33}, {"member": "Σ9 (114)[1-10] symmetric tilt boundary", "r²SCAN": 0.12, "PBEsol": 0.05, "RPBE": 0.13}, {"member": "Σ19 (116)[1-10] symmetric tilt boundary", "r²SCAN": -0.11, "PBEsol": -0.15, "RPBE": -0.07}, {"member": "Σ5 (210)[001] symmetric tilt boundary", "r²SCAN": -0.28, "PBEsol": -0.35, "RPBE": -0.26}, {"member": "Σ9 (221)[1-10] symmetric tilt boundary", "r²SCAN": 0.11, "PBEsol": 0.03, "RPBE": 0.11}, {"member": "Σ5 (001) twist boundary", "note": "The host's moves on the faces count from a stored cell, which moves by up to 0.5 Å with no guest.", "r²SCAN": -0.28, "PBEsol": -0.33, "RPBE": -0.26}], "agreement": {"margin": 0.05, "all methods": {"on_each_member's_sign": {"agree": 12, "disagree": 0, "too_close_to_tell": 3}, "on_each_pair's_order": {"agree": 83, "disagree": 0, "too_close_to_tell": 22}}, "PBEsol against r²SCAN": {"on_each_member's_sign": {"agree": 13, "disagree": 0, "too_close_to_tell": 2}, "on_each_pair's_order": {"agree": 85, "disagree": 0, "too_close_to_tell": 20}, "mean_difference": -0.058, "mean_absolute_difference_as_percent_of_the_mean_size": 30.2, "mean_absolute_difference_in_changes_between_members_as_percent_of_their_mean_size": 13.3}, "RPBE against r²SCAN": {"on_each_member's_sign": {"agree": 14, "disagree": 0, "too_close_to_tell": 1}, "on_each_pair's_order": {"agree": 87, "disagree": 0, "too_close_to_tell": 18}, "mean_difference": 0.0167, "mean_absolute_difference_as_percent_of_the_mean_size": 9.4, "mean_absolute_difference_in_changes_between_members_as_percent_of_their_mean_size": 9.2}}}]}